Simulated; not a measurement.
{"property": "cleavage with guests", "host": "Co", "host_structure": "hcp", "plane": "(0 0 0 1)", "guest": "H between sites", "coverage": "19.12 per nm², which is 1 in 1 of the plane's own cells", "series": ["The cleavage of hcp Co on (0 0 0 1), with guests between sites, 1 in 1 cell", "The cleavage of hcp Co on (0 0 0 1), with H between sites"], "definition": "The guests lie in an ordered sheet at the cut. The work of separation is the energy to part the crystal at a cut, per unit area, and so is the sum of the two new faces' energies. The rigid one moves the two sides apart with no atom relaxed, and the traction is its slope with the opening. The relaxed work's change for each guest is the guest's energy on the new face less that in the crystal, which is the segregation energy in Rice and Wang's theory of embrittlement. A negative one weakens the crystal. The number of guests is fixed, as in a fast fracture, and every cell is neutral. The relaxed work takes them from their lowest form in the crystal to their lowest on a face, and the rigid one parts the crystal as it has relaxed around them. The rigid values are those of one cut. The cut one layer further along, or one that leaves the guests on the other half, can be weaker. Other defects of the same atoms in the crystal, such as a guest on a host atom's site, with that atom pushed out, weren't searched, and may be lower. The z axis is the plane's normal, so a slab's upper face is (0 0 0 1).", "method": "PBEsol in VASP 6.6.1 (a patched build), on 8 sites that are 15.9 Å thick, in a cell of 2.46 × 2.46 Å at 60°, with about 12.5 Å of vacuum once they're apart. The learned potential PET-OMat ranked the plane's cuts, of which PBEsol's lowest was taken, and searched the clean faces for a reconstruction in this cell. It then relaxed the guest from a grid over the faces and from just under them, and from the crystal's empty spheres near the cut, in 135 relaxations. PBEsol relaxed the lowest forms, and every value and structure here is DFT's. In the crystal the plane's lattice and the cell's lean were held, and its height relaxed on the coarser mesh, so the traction at no opening isn't quite zero. The guest was given no moment of its own in its relaxations. Proposed forms in which a layer peels off, or a whole dense plane of a clean face slides onto other sites, were left out, since in a metastable crystal they begin another phase. The slab's middle, with 2 of its atoms, was held as in the crystal. The rest was relaxed on 121 k-points, and the energy is on 324 k-points, with Methfessel–Paxton smearing of 0.16 eV and, where its faces differ, a dipole correction. A relaxation had that only if the slab has a gap and its two vacuum levels differ by over 1 eV. The closed cell has the same points in the plane, and its cut was opened by lengthening its third vector, with fewer points along that as it opens, which can move the curve's tail by up to 3% of the work. All values are from plane waves to 600 eV and the PAW datasets Co_sv_GW and H_GW. Stresses were corrected for the basis's Pulay stress. The runs had collinear spin, from a ferromagnetic start. r²SCAN, RPBE and r²SCAN+rVV10 repeated the key energies, and the traction at PBEsol's peak, as single points on its structures, strained to their own lattices, but for r²SCAN+rVV10, which is on r²SCAN's. The other functionals had the starting moments of PBEsol's magnetic states, and tried no others. Bader's charges are from critic2. Neighbours are listed out to 2.98 Å, or to 1.22 times the nearest one's distance if that is more, and gaps are those on the k-mesh. There is no spin–orbit coupling, zero-point motion or temperature.", "known_errors": "On the cases calculated so far, the main method passed its check against published measurements, most of them taken from abstracts or at second hand: against hydrogen's measured heats of adsorption on metals, less those of solution, the sign was right in 16 of 16. The size was off by 27% (0.19 eV) at the median of 16, and typically 1.3 times the measured one, and the order was right in 96% of the pairs whose measurements differ by over 30%. In a few tests, a finer k-mesh, a thicker slab or single points in a second code, our DFT code, moved a guest's change in the relaxed work by about 0.01 eV, or under 1% of its cell's work. A harder search of 9 random cases moved none by over 0.01 eV. Those forms are included, but a face, or a guest on a site, may have a lower one too. The changes in the rigid work and the traction depend far more on the guest's form, and on how it lies to the cut: with N in AlN, two equally low forms give the first as 0.0 and −1.0 eV. r²SCAN overstates ferromagnetic metals' moments, so PBEsol is the main method here.", "change_in_the_relaxed_work_eV_per_guest": {"PBEsol": -0.55, "r2SCAN": -0.56, "RPBE": -0.56, "r2SCAN+rVV10": -0.55}, "agreement_on_that_change": "The methods agree on the sign. They span 0.01 eV, or 2% of their mean size.", "change_in_the_relaxed_work_percent": {"PBEsol": -33.2, "r2SCAN": -38.5, "RPBE": -43.3, "r2SCAN+rVV10": -32.8}, "change_in_the_rigid_work_eV_per_guest": {"PBEsol": -0.48, "r2SCAN": -0.5, "RPBE": -0.47, "r2SCAN+rVV10": -0.49}, "change_in_the_peak_traction_percent": {"PBEsol": -15.8, "r2SCAN": -25.4, "RPBE": -17.7, "r2SCAN+rVV10": -24.4}, "agreement_on_the_traction's_change": "The methods agree on the sign. They span 9.6 percentage points, or 46% of their mean size.", "relaxed_work_of_separation_J_per_m2": {"with_guests": {"PBEsol": 3.39, "r2SCAN": 2.69, "RPBE": 2.16, "r2SCAN+rVV10": 3.41}, "clean": {"PBEsol": 5.07, "r2SCAN": 4.38, "RPBE": 3.8, "r2SCAN+rVV10": 5.08}}, "peak_traction_GPa": {"with_guests": {"PBEsol": 30.6, "r2SCAN": 26.0, "RPBE": 23.7, "r2SCAN+rVV10": 28.0}, "clean": {"PBEsol": 36.3, "r2SCAN": 34.9, "RPBE": 28.8, "r2SCAN+rVV10": 37.0}}, "cut": {"bonds_broken_in_the_cell": "3 Co–Co of 2.44 Å", "outermost_atoms": "1 Co on both faces", "gap_between_its_atomic_planes_ang": 1.98}, "perfect_crystal_PBEsol": {"space_group": "P6_3/mmc (194)", "conventional_cell_to_which_the_indices_refer": {"a_ang": 2.457, "c_ang": 3.969, "gamma": 120.0}, "atoms": [{"element": "Co", "neighbours_ang": "6 Co at 2.439, 6 Co at 2.457", "bader_charge_e": 0.0, "moment_muB": 1.64}]}, "guest_in_the_crystal_PBEsol": {"distance_from_the_cut's_middle_ang": 0.0, "neighbours_ang": "6 Co at 1.794, 6 H at 2.457", "bader_charge_e": -0.25, "moment_muB": -0.02, "expansion_along_the_normal_ang": 0.16, "starts_on_the_coarser_mesh": [{"start": "one of the search's", "ended": "as the one given"}, {"start": "one of the search's", "energy_eV": 0.33, "distance_from_the_cut's_middle_ang": 0.4, "neighbours_ang": "4 Co at 1.643, 6 H at 2.457, 1 Co at 2.809, 9 Co at 2.955", "moment_muB": -0.01}, {"start": "a shake of the best", "energy_eV": 0.0}], "structure": {"cell_ang": [[2.457, 0.0, 0.0], [1.229, 2.128, 0.0], [0.0, 0.0, 16.038]], "atoms_ang": ["Co -1.141 -0.796 1.072", "Co -1.141 0.623 3.041", "Co -1.141 -0.796 5.018", "Co -1.141 0.623 7.005", "Co -1.141 -0.796 8.982", "Co -1.141 0.623 10.969", "Co -1.141 -0.796 12.946", "Co -1.141 0.623 14.914", "H -4.827 -0.087 -0.026"]}}, "guest_on_a_face_PBEsol": {"face": "upper", "height_over_the_host's_outermost_atom_ang": 0.92, "neighbours_ang": "3 Co at 1.692, 6 H at 2.457", "bader_charge_e": -0.22, "moment_muB": -0.02, "work_function_eV": {"upper_face": 4.92, "lower_face": 5.15}, "moment_muB_per_cell": 12.39, "starts_on_the_coarser_mesh": [{"start": "one of the search's", "ended": "as the one given"}, {"start": "one of the search's", "energy_eV": 0.68, "face": "upper", "height_over_the_host's_outermost_atom_ang": -0.99, "neighbours_ang": "3 Co at 1.730, 3 Co at 1.830, 6 H at 2.457", "moment_muB": -0.02}, {"start": "a shake of the best", "energy_eV": 0.0}], "structure": {"cell_ang": [[2.457, 0.0, 0.0], [1.229, 2.128, 0.0], [0.0, 0.0, 26.4]], "atoms_ang": ["Co -1.230 -0.710 6.283", "Co -1.230 0.709 8.212", "Co -1.230 -0.710 10.227", "Co -1.230 0.709 12.203", "Co -1.230 -0.710 14.188", "Co -1.230 0.709 16.174", "Co -1.230 -0.710 18.153", "Co -1.230 0.709 20.122", "H 1.228 2.128 21.043"]}}, "clean_slab_PBEsol": {"work_function_eV": 5.13, "moment_muB_per_cell": 12.83, "largest_move_from_the_crystal's_sites_ang": 0.03}, "rigid_opening_with_guests_PBEsol": {"columns": ["opening_ang", "energy_J_per_m2", "traction_GPa", "largest_moment_muB"], "rows": ["0 | 0.0 | 0.0 | 1.64", "0.25 | 0.384 | 25.4 | 1.64", "0.45 | 0.962 | 30.6 | 1.64", "0.65 | 1.563 | 28.6 | 1.66", "0.9 | 2.212 | 22.7 | 1.7", "1.4 | 3.037 | 10.9 | 1.74", "2.2 | 3.521 | 2.65 | 1.76", "apart | 3.681 | – | 1.76"]}, "rigid_opening_clean_PBEsol": {"columns": ["opening_ang", "energy_J_per_m2", "traction_GPa", "largest_moment_muB"], "rows": ["0 | 0.0 | -0.24 | 1.64", "0.25 | 0.417 | 28.5 | 1.7", "0.45 | 1.077 | 35.6 | 1.74", "0.55 | 1.441 | 36.3 | 1.75", "0.65 | 1.801 | 35.6 | 1.76", "0.9 | 2.638 | 30.6 | 1.77", "1.4 | 3.864 | 18.4 | 1.77", "2.2 | 4.782 | 6.04 | 1.76", "apart | 5.147 | – | 1.75"]}, "run_times": ["PBEsol relaxation of the crystal, in VASP (2 atoms): 621 s on 16 vCPUs (AMD EPYC).", "a search of cuts and their faces on the learned potential PET-OMat (8 atoms): 59 s on 16 vCPUs (Intel Xeon).", "PBEsol relaxation of a slab, in VASP, 4 runs (8 to 9 atoms): 149 to 413 s each on 16 vCPUs (AMD EPYC).", "PBEsol relaxation of a slab, from a shake, in VASP, 3 runs (8 to 9 atoms): 1,131 to 2,267 s each on 16 vCPUs (AMD EPYC).", "a search of faces in a wider cell on the learned potential PET-OMat (8 atoms): 42 s on 16 vCPUs (Intel Xeon).", "a search of a guest's sites on the learned potential PET-OMat (8 atoms): 30 s on 16 vCPUs (AMD EPYC).", "PBEsol single point of the closed cell, in VASP, 3 runs (8 to 9 atoms): 80 to 223 s each on 16 vCPUs (AMD EPYC, Intel Xeon).", "PBEsol single point of a slab, in VASP, 4 runs (8 to 9 atoms): 214 to 395 s each on 16 vCPUs (AMD EPYC, Intel Xeon).", "PBEsol single point of a partly opened cut, in VASP, 13 runs (8 to 9 atoms): 133 to 302 s each on 16 vCPUs (AMD EPYC, Intel Xeon).", "r²SCAN relaxation of the crystal, in VASP (2 atoms): 538 s on 16 vCPUs (AMD EPYC).", "r²SCAN single point of the closed cell, in VASP, 2 runs (8 to 9 atoms): 393 to 695 s each on 16 vCPUs (AMD EPYC).", "r²SCAN single point of a slab, in VASP, 4 runs (8 to 9 atoms): 445 to 607 s each on 16 vCPUs (AMD EPYC).", "r²SCAN single point of a partly opened cut, in VASP, 2 runs (8 to 9 atoms): 374 to 658 s each on 16 vCPUs (AMD EPYC, Intel Xeon).", "RPBE relaxation of the crystal, in VASP (2 atoms): 219 s on 16 vCPUs (AMD EPYC).", "RPBE single point of the closed cell, in VASP, 2 runs (8 to 9 atoms): 162 to 268 s each on 16 vCPUs (AMD EPYC).", "RPBE single point of a slab, in VASP, 4 runs (8 to 9 atoms): 205 to 553 s each on 16 vCPUs (AMD EPYC).", "RPBE single point of a partly opened cut, in VASP, 2 runs (8 to 9 atoms): 259 to 274 s each on 16 vCPUs (AMD EPYC).", "r²SCAN+rVV10 single point of the closed cell, in VASP, 2 runs (8 to 9 atoms): 372 to 628 s each on 16 vCPUs (AMD EPYC).", "r²SCAN+rVV10 single point of a slab, in VASP, 4 runs (8 to 9 atoms): 446 to 821 s each on 16 vCPUs (AMD EPYC, Intel Xeon).", "r²SCAN+rVV10 single point of a partly opened cut, in VASP, 2 runs (8 to 9 atoms): 554 to 712 s each on 16 vCPUs (AMD EPYC).", "a search of a guest's sites under the faces on the learned potential PET-OMat (8 atoms): 20 s on 16 vCPUs (Intel Xeon).", "a search of a guest's sites in the crystal on the learned potential PET-OMat (8 atoms): 45 s on 16 vCPUs (AMD EPYC).", "PBEsol relaxation of the crystal with its guest, in VASP, 2 runs (9 atoms): 212 to 534 s each on 16 vCPUs (AMD EPYC, Intel Xeon).", "PBEsol relaxation of the crystal with its guest, from a shake, in VASP (9 atoms): 2,494 s on 16 vCPUs (AMD EPYC)."]}